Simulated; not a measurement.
{"material": "P6₃/mmc Ti₂GaC(0001) on P-3c1 Mg₄Ta₂O₉(0001)", "family": "metals on semiconductors and insulators", "design": {"substrate": "Mg4Ta2O9", "film": "Ti2GaC", "fit": 1}, "method": "One abrupt interface between two stoichiometric slabs in vacuum, at 0 K, with the film strained to the substrate. Indices are on the axes of each space group's standard setting. Each crystal was relaxed beforehand in r²SCAN+rVV10 in VASP. The learned potential PET-MAD ranked its faces and endings, and with D3 chose the arrangement, and but for magnetic metals and some other magnets set the film's thinning and inner displacements and each slab's far face, which DFT holds as they are. r²SCAN+rVV10 in our DFT code (PAW, 480 eV, dipole correction) relaxed up to 6 Å on each side of the interface, and the same atoms of each slab alone, for up to three pairs of endings. The values are those of the pair with the highest work of separation less the cost of its two cuts, which is the potential's less what the bare slabs gain in DFT. Band edges are those of the unstrained bulk crystals in HSE06, plus any spin–orbit shift from r²SCAN in VASP, lined up by the atoms' potentials in each slab's middle, and followed to the interface along any field there.", "check_against_measurements": {"summary": "The barriers were compared with published measurements on 249 pairs, whatever face was measured and with a pair's two barriers related by its measured gap, and were 0.45 eV off for electrons and 0.53 for holes (root mean square), with the largest misses on wide gaps. Their differences between two substrates under one metal beat predicting none, though for electrons only narrowly without the gaps of over 5 eV, but those between two metals on one substrate didn't: they were 0.44 eV off against 0.38, though 70% of those measured at 0.2 eV or more had the right sign. The works were compared with those of 62 pairs, mostly from liquid drops on ceramics or glass and then raised by 28% (the median by which the solid metals' calculated surface energies exceed their liquids' measured surface tensions), and were 0.76 J/m² too high on average, most of all on nitrides, SiC and diamond, and their differences were worse than predicting none (1.04 against 0.54 J/m²). The dipole is unchecked. Where two metals' barriers were calculated to differ by 0.65 eV or more, the measured difference was typically a third of that, so a ranking of metals is the calculation's, and may not hold in real contacts. The 25 electron barriers that were calculated at 0.6 eV or less, with 1.5 eV or more for holes, were 0.5 eV too low on average. About a fifth of the library was added after this comparison: most of its magnets, ordered alloys and semimetals, every crystal of over 24 atoms, and those with Pr, Nd or a noble gas. Eleven electron barriers with those metals, seven of them Cr's, were then 0.77 eV off, or 0.43 without Cr on BN, which was 2.2 eV too low. Three more were stopped unfinished.", "properties": {"electron barrier": {"bar": "missed, with an error in a change of substrate of 0.63 eV, against a bar of 0.40 and 1.31 for predicting no change", "least_change_taken_as_resolved": "0.65 eV"}, "hole barrier": {"bar": "missed, with an error in a change of substrate of 0.80 eV, against a bar of 0.40 and 1.71 for predicting no change", "least_change_taken_as_resolved": "0.8 eV"}}, "failed": {"a barrier's change between two metals on one substrate": "an error of 0.44 eV, against a bar of 0.40 and 0.38 for predicting no change", "work of separation": "an error in a change of 1.04 J/m², against a bar of 0.45 and 0.54 for predicting no change"}}, "known_limit": "Against measurements of liquid metals on crystals with a gap, this method's works of separation did worse than predicting no change. They are those of ideal, clean faces, and can be many times the measured ones, above all on diamond, SiC and nitrides.", "warnings": ["Only those faces of Mg₄Ta₂O₉ that have small cells were tried, so it may have one of lower energy.", "Nothing tests how far the two crystals would react in time, or whether this interface could be grown. Other faces, endings or oxygen contents can give very different values."], "caution": "Some of these results are doubtful; see the notes after them.", "substrate": {"formula": "Mg4Ta2O9", "space_group": "P-3c1", "lattice_lengths_A": [5.135, 5.135, 13.96], "face": "(0001)", "cells_in_the_ending": 1, "outer_planes_before_relaxing": "Mg, O₃ at 1.0 Å, Ta at 1.8 Å, Mg at 2.4 Å", "on_the_relaxed_bare_face": "each element's outermost atom lies at a depth of 0.0 Å for Mg, 0.3 Å for O and 1.2 Å for Ta", "hse06_gap_eV": 5.89, "r2scan_rvv10_gap_without_spin_orbit_coupling_eV": 4.82, "spin_orbit_coupling_included": true, "bare_ionisation_energy_eV": 6.44, "bare_electron_affinity_eV": 0.55}, "film": {"formula": "Ti2GaC", "space_group": "P6_3/mmc", "lattice_lengths_A": [3.064, 3.064, 13.316], "face": "(0001)", "cells_in_the_ending": 1, "outer_planes_before_relaxing": "Ti, C at 1.1 Å, Ti at 2.3 Å", "on_the_relaxed_bare_face": "each element's outermost atom lies at a depth of 0.0 Å for Ti, 1.2 Å for C and 4.6 Å for Ga", "note": "The lattice lengths are the unstrained crystal's, and the bare levels the strained film's.", "bare_work_function_eV": 4.76}, "fit": "3 cells of Ti₂GaC(0001) on 1 of Mg₄Ta₂O₉(0001), with [1-100] along [11-20], in 22.8 Å² and 69 atoms; the film is strained by −3.2% and −3.2% in the plane and +1.8% along its normal", "values": {"electron_barrier_eV": 0.36, "hole_barrier_eV": 5.53, "work_of_separation_J_per_m2": 2.56, "shortest_distance_across_A": 2.05, "interface_dipole_eV": 3.85}, "standard_errors": {"electron_barrier_eV": 0.2, "hole_barrier_eV": 0.2, "interface_dipole_eV": 0.2}, "definitions": {"electron_barrier_eV": "The substrate's conduction edge less the Fermi level.", "hole_barrier_eV": "The Fermi level less the substrate's valence edge.", "work_of_separation_J_per_m2": "The energy to part the interface into two relaxed slabs, with the film still strained.", "shortest_distance_across_A": "The shortest distance between an atom of the substrate and one of the film.", "interface_dipole_eV": "How far joining raises the film's levels against the substrate's, from where a common vacuum level puts them.", "standard_errors": "Rough allowances for tied endings, a field in a slab, charge in r²SCAN's bands or a semimetal's gap on the k-mesh. They aren't statistical, and leave out the method's own error."}, "search": ["the learned potential PET-MAD, with D3's dispersion, relaxed 32 placings of 2 pairs of endings, and has a work of separation of 3.04 J/m² for this one", "Mg₄Ta₂O₉ ends, before relaxing and in one cell of its face, in Mg, O₃ at 1.0 Å, Ta at 1.8 Å, Mg at 2.4 Å", "Ti₂GaC ends, before relaxing and in one cell of its face, in Ti, C at 1.1 Å, Ti at 2.3 Å"], "other_endings": [], "bonding": "shortest distance across 2.05 Å (Ti–O, the film's atom first); contacts within 1.17 times their covalent radii and 0.7 Å of both atoms' shortest: Ti–O 13.1 per nm² at 2.05–2.06 Å", "structure": {"cell_A": [[5.135, 0.0, 0.0], [-2.568, 4.447, 0.0], [0.0, 0.0, 46.08]], "symbols": "Mg O O O Ta Mg O O O Mg Ta O O O Mg Mg O O O Ta Mg O O O Mg Ta O O O Mg Mg O O O Ta Mg O O O Mg Ta O O O Mg Ga Ti C Ti Ga Ti C Ti Ga Ti C Ti Ga Ti C Ti Ga Ti C Ti Ga Ti C Ti", "substrate_atoms": 45, "positions_from_the_learned_potential_A": [[-0.0, 2.96, 6.96], [4.19, 1.39, 7.35], [1.68, 0.12, 7.35], [1.84, 2.93, 7.35], [2.57, 4.44, 8.18], [2.57, 1.48, 8.71], [3.32, 3.15, 9.67], [0.75, 1.3, 9.67], [1.07, 4.44, 9.67], [-0.0, 2.96, 10.54], [-2.57, 4.45, 11.16], [1.6, 3.02, 11.98], [-0.85, 4.32, 11.98], [-0.75, 1.55, 11.98], [2.57, 1.48, 12.93], [0.0, 2.96, 13.38], [0.97, 1.42, 14.34], [3.42, 0.13, 14.34], [3.32, 2.9, 14.34], [0.0, 0.0, 15.15], [2.57, 1.48, 15.82], [-0.74, 1.29, 16.65], [1.82, 3.16, 16.65], [1.49, 0.0, 16.65], [0.0, 2.96, 17.48], [0.0, 0.0, 18.15], [-1.6, 3.02, 18.96], [0.85, 4.32, 18.96], [0.75, 1.55, 18.96], [2.57, 1.48, 19.91], [0.0, 2.96, 20.36], [4.17, 1.42, 21.32], [1.72, 0.13, 21.32], [1.82, 2.9, 21.32], [2.57, 4.45, 22.21], [2.57, 1.48, 22.52], [3.21, 3.05, 23.68], [0.89, 1.26, 23.69], [3.6, 0.14, 23.69], [-0.0, 2.97, 24.48], [5.13, 0.0, 25.33], [1.56, 2.88, 25.83], [-0.71, 4.36, 25.83], [-0.85, 1.65, 25.83], [2.57, 1.48, 24.99], [-1.71, 2.97, 39.12], [4.28, 1.49, 36.94], [-0.01, 2.97, 35.76], [3.42, 2.97, 34.59], [-0.86, 1.49, 32.4], [3.43, 2.96, 30.21], [-0.0, 2.97, 28.99], [-0.82, 1.44, 27.88], [3.42, 0.01, 39.12], [1.71, 2.97, 36.94], [5.13, 0.0, 35.76], [3.42, 0.0, 34.59], [1.71, 2.97, 32.4], [3.41, 0.01, 30.22], [-0.0, 0.0, 29.11], [1.73, 3.03, 27.88], [0.85, 1.49, 39.12], [1.71, 0.0, 36.94], [2.56, 1.49, 35.76], [0.85, 1.49, 34.59], [1.71, 0.0, 32.4], [0.86, 1.5, 30.21], [2.57, 1.49, 28.99], [-0.92, 4.44, 27.88]], "relaxed_positions_A": [[-0.0, 2.96, 6.96], [4.19, 1.39, 7.35], [1.68, 0.12, 7.35], [1.84, 2.93, 7.35], [2.57, 4.44, 8.18], [2.57, 1.48, 8.71], [3.32, 3.15, 9.67], [0.75, 1.3, 9.67], [1.07, 4.44, 9.67], [-0.0, 2.96, 10.54], [-2.57, 4.45, 11.16], [1.6, 3.02, 11.98], [-0.85, 4.32, 11.98], [-0.75, 1.55, 11.98], [2.57, 1.48, 12.93], [0.0, 2.96, 13.38], [0.97, 1.42, 14.34], [3.42, 0.13, 14.34], [3.32, 2.9, 14.34], [0.0, 0.0, 15.15], [2.57, 1.48, 15.82], [-0.74, 1.29, 16.65], [1.82, 3.16, 16.65], [1.49, 0.0, 16.65], [0.0, 2.96, 17.48], [0.0, 0.0, 18.15], [-1.6, 3.02, 18.96], [0.85, 4.32, 18.96], [0.75, 1.55, 18.96], [2.57, 1.48, 19.91], [0.0, 2.96, 20.36], [4.17, 1.42, 21.32], [1.72, 0.13, 21.32], [1.82, 2.9, 21.32], [2.57, 4.45, 22.24], [2.57, 1.48, 22.52], [3.22, 3.05, 23.68], [0.88, 1.27, 23.68], [3.6, 0.13, 23.68], [-0.0, 2.97, 24.5], [5.14, 0.0, 25.43], [1.56, 2.86, 25.85], [-0.69, 4.36, 25.85], [-0.87, 1.67, 25.85], [2.57, 1.48, 24.98], [-1.71, 2.98, 39.16], [4.28, 1.49, 36.99], [0.0, 2.97, 35.81], [3.43, 2.97, 34.64], [-0.85, 1.49, 32.45], [3.43, 2.95, 30.25], [0.0, 2.97, 29.04], [-0.82, 1.44, 27.89], [3.43, 0.01, 39.16], [1.71, 2.97, 36.99], [5.14, 0.01, 35.81], [3.43, 0.01, 34.64], [1.72, 2.97, 32.45], [3.41, 0.01, 30.25], [0.0, 0.0, 29.14], [1.74, 3.02, 27.89], [0.86, 1.49, 39.16], [1.71, 0.01, 36.99], [2.57, 1.49, 35.81], [0.86, 1.49, 34.64], [1.72, 0.01, 32.45], [0.87, 1.5, 30.24], [2.57, 1.48, 29.03], [-0.92, 4.44, 27.88]], "largest_force_eV_per_A": 0.027}, "notes_on_the_results": {"warnings": ["The Fermi level has reached r²SCAN's own conduction band, whose carriers hold it back, so the barriers are less sure. The edges are read just behind the relaxed atoms.", "The joined cell has rearranged, moving an atom of Mg in Mg₄Ta₂O₉ by 1.9 Å, and another search could end elsewhere."]}, "run_times": ["structure search with the learned potential PET-MAD and D3 (69 atoms): 123 s on 16 vCPUs (AMD EPYC).", "r²SCAN+rVV10 potentials and edges of a bulk crystal in our DFT code (30 atoms): 8 s on 16 vCPUs (AMD EPYC).", "HSE06 band edges of a bulk crystal in our DFT code (30 atoms): 26 s on 60 vCPUs (AMD EPYC).", "r²SCAN+rVV10 relaxation of a slab in our DFT code, 3 runs (24 to 69 atoms): 34 to 322 s each on 16 vCPUs (Intel Xeon).", "r²SCAN+rVV10 single point of a slab in our DFT code, 3 runs (24 to 69 atoms): 34 to 237 s each on 16 vCPUs (Intel Xeon)."]}